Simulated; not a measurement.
{"property": "nucleation of a metal on a surface: a small cluster, flat against heaped", "metal": "Ag", "atoms": 3, "substrate": "bare TiN(100)", "series": ["Ag clusters on bare TiN(100), by the number of atoms", "Clusters of 3 atoms on bare TiN(100), by the metal", "Clusters of 3 Ag atoms, by the substrate"], "slab": "The slab was cut from the bulk crystal, with 4 atomic layers. The lowest 2 are held at the bulk's places. Its cell has 104 atoms. ", "method": "Plane-wave PAW DFT, with a dipole correction, a 3×3 k-mesh and 0.15 eV of Gaussian smearing, from which the energies are extrapolated to none. r²SCAN+rVV10 (cutoff 510 eV) chose the structures. RPBE (510 eV) and PBEsol (510 eV) relaxed those again wherever they give a value, with no wider search. All are on r²SCAN+rVV10's lattice. In the DFT code each final energy had a search for lower electronic states with collinear spins, which doesn't try every magnetic order. There is no spin–orbit, zero-point or thermal term, and no vibrations were calculated. The free atom is in each method's lowest state, which needn't be the real atom's.", "search": "The learned potentials PET-MAD-S v1.6.0 and PET-OMat-S v1.0.0 (with D3) and a third one relaxed 370 random, grown and altered starts, and any that split or came within 4.3 Å of its periodic image was dropped. r²SCAN+rVV10 at 450 eV on a 2×2 k-mesh shifted off Γ began to relax 17 of their low structures, and went on with 8, of which 4 had the full settings. A potential also chose some of the relaxations' steps, but every structure here ends on DFT's own forces (at most 0.06 eV/Å, or 0.08 in the other relaxed methods).", "definitions": "A cluster is heaped if an atom sits on top of others, or stands over 1.2 Å above one and clearly further from the slab, so an upright one counts. Any other is called flat, and can be tilted, puckered or even three-dimensional. Either may be a saddle. One under which a bond of the slab has parted counts apart, as reacted. Reactions, alloying and defects weren't searched for. But for their difference, the energies are of the lower of flat and heaped, and a positive binding is a gain.", "known_errors": "This method missed our own marks against measurements. In r²SCAN+rVV10, dimers' binding on metals had a median error of 47% (0.09 eV; always guessing the measured median gives 34%), too strong in 6 of 14, with the right sign in 10 of 11 changes over 0.1 eV. Lone atoms' binding, nearly all on metals, had a median error of 26% (0.53 eV; always guessing the measured median gives 15%), too strong in 21 of 26, with the right sign in 48 of 62 changes over 0.1 eV. Whether the flat cluster of six is the lower gave the observed wetting in 50 of 59 pairs, and wrongly said 'wets' in 9 and 'does not wet' in 0, while guessing that metals alone are wetted gets 50. No nitride, silica or passivated face was among these. A search of twice the effort from another seed, on 25 random pairs of this sort, ended over 0.1 eV lower for 8 of 129 structures and as much higher for 1 (by at most 1.2 eV, or 11% of that one's binding against free atoms). It found 6 forms that the first hadn't, and missed 3. With a denser mesh (and a metal one layer thicker) or a wider sheet, the binding per atom of 12 clusters of four against free atoms moved by at most 0.09 eV (2%). Heaped less flat moved by at most 0.11 eV (10% of its mean size), but for one case whose new search missed the lowest heap, by 2.0 eV.", "doubts": ["Some of these results are doubtful; see the notes after them."], "energies_eV": {"heaped less flat, for the whole cluster (positive if flat is lower)": {"r²SCAN+rVV10": 0.6, "RPBE": 0.63, "PBEsol": 0.41}, "binding per atom, against lone adatoms": {"r²SCAN+rVV10": 0.42, "RPBE": 0.31, "PBEsol": 0.44}, "binding of the last atom, against a lone adatom": {"r²SCAN+rVV10": 0.86, "RPBE": 0.71, "PBEsol": 0.87}, "energy per atom over the bulk metal": {"r²SCAN+rVV10": 1.18, "RPBE": 0.75, "PBEsol": 1.19}, "binding per atom, against free atoms": {"r²SCAN+rVV10": 1.99, "RPBE": 1.26, "PBEsol": 1.9}}, "agreement_on_the_sign": {"heaped less flat, for the whole cluster (positive if flat is lower)": "all 3 methods agree", "binding per atom, against lone adatoms": "all 3 methods agree"}, "structures_in_r²SCAN+rVV10": {"surface_cell_ang": [[10.77, 0.0], [0.0, 10.77]], "flat": {"shape": "a line", "raised_atoms": 0, "distances_between_neighbours_ang": [2.64, 2.64], "each_atom's_nearest_in_the_slab_ang": ["N 2.40", "Ti 2.77, N 3.15", "Ti 2.77, N 3.15"], "heights_over_the_clean_slab's_highest_atom_but_H_ang": [2.34, 2.68, 2.68], "largest_move_of_a_slab_atom_but_H_ang": 0.1, "bader_charge_e": -0.54, "atoms'_Hirshfeld_moments_muB": [0.0, 0.0, 0.0], "moment_of_the_cell_muB": 0.0, "work_function_eV": 3.58, "binding_within_the_cluster_lifted_off_and_frozen_eV": 2.71, "binding_of_that_frozen_cluster_to_the_slab_eV": 3.26, "distance_to_its_periodic_image_ang": 5.7, "atoms_from_its_middle_ang": ["Ag 0.00 0.00 -0.23", "Ag 0.46 -2.58 0.11", "Ag -0.46 2.58 0.11"], "nearest_slab_atoms_ang": ["N 0.00 0.00 -2.63", "Ti -0.41 2.08 -2.62", "Ti 0.41 -2.08 -2.62", "N -0.83 4.16 -2.58", "N 0.83 -4.16 -2.58", "Ti 2.09 0.42 -2.70", "Ti -2.09 -0.42 -2.70"]}, "heaped": {"shape": "planar", "raised_atoms": 1, "distances_between_neighbours_ang": [2.61, 2.61, 2.88], "each_atom's_nearest_in_the_slab_ang": ["N 2.25", "N 2.25", "N 4.67"], "heights_over_the_clean_slab's_highest_atom_but_H_ang": [2.21, 2.2, 4.38], "largest_move_of_a_slab_atom_but_H_ang": 0.05, "bader_charge_e": -0.21, "atoms'_Hirshfeld_moments_muB": [0.0, 0.0, 0.0], "moment_of_the_cell_muB": 0.0, "work_function_eV": 3.36, "binding_within_the_cluster_lifted_off_and_frozen_eV": 2.88, "binding_of_that_frozen_cluster_to_the_slab_eV": 2.48, "distance_to_its_periodic_image_ang": 8.6, "atoms_from_its_middle_ang": ["Ag -0.85 -1.16 -0.72", "Ag 0.79 1.20 -0.73", "Ag 0.05 -0.03 1.45"], "nearest_slab_atoms_ang": ["N 0.77 1.28 -2.98", "N -0.88 -1.19 -2.98", "Ti 1.22 -0.81 -3.08", "Ti 2.87 1.71 -3.05", "Ti -1.32 0.89 -3.08", "Ti -0.47 -3.30 -3.05", "Ti -2.98 -1.62 -3.05", "Ti 0.36 3.39 -3.05"]}}, "lone_adatom": {"binding_against_the_free_atom_eV": {"r²SCAN+rVV10": 1.57, "RPBE": 0.96, "PBEsol": 1.46}, "in_r²SCAN+rVV10": {"each_atom's_nearest_in_the_slab_ang": ["Ti 2.88, Ti 2.89, N 2.93, N 2.93"], "heights_over_the_clean_slab's_highest_atom_but_H_ang": [2.41], "largest_move_of_a_slab_atom_but_H_ang": 0.09, "bader_charge_e": -0.41, "atoms'_Hirshfeld_moments_muB": [0.0], "moment_of_the_cell_muB": 0.0, "work_function_eV": 3.42}}, "free_atom's_unpaired_electrons": {"r²SCAN+rVV10": 1.0, "RPBE": 1.0, "PBEsol": 1.0}, "bulk_metal_cohesive_energy_eV": {"r²SCAN+rVV10": 3.17, "RPBE": 2.02, "PBEsol": 3.09}, "clean_slab_in_r²SCAN+rVV10": {"work_function_eV": 2.77}, "other_runs": "Those of the lone adatom, the clean slab and the other references are in this pair's record of two atoms, and each smaller cluster's in its own.", "notes_on_the_results": {"doubts": ["The program questioned the state or energy of the heaped cluster of 2 in RPBE (density_in_vacuum)."]}, "run_times": ["relaxations with a learned potential, and not DFT, 4 runs (107 atoms): 1 to 11 s each on one shared H100.", "search for a cluster's structures on the learned potential PET-MAD-S v1.6.0 (107 atoms): 214 s on 8 vCPUs (Intel Xeon).", "search for a cluster's structures on the learned potential PET-OMat-S v1.0.0 (107 atoms): 271 s on 8 vCPUs (Intel Xeon).", "r²SCAN+rVV10 points of a first look at a cluster, in the DFT code, 5 runs (107 atoms): 69 to 87 s each on 8 vCPUs (AMD EPYC).", "r²SCAN+rVV10 points of a first look at a cluster (first steps chosen on PET-MAD-S v1.6.0, corrected to them), in the DFT code, 5 runs (107 atoms): 79 to 106 s each on 8 vCPUs (AMD EPYC).", "r²SCAN+rVV10 points of a first look at a cluster (first steps chosen on PET-OMat-S v1.0.0, corrected to them), in the DFT code, 7 runs (107 atoms): 78 to 104 s each on 8 vCPUs (AMD EPYC).", "r²SCAN+rVV10 points that relax a cluster (first steps chosen on PET-MAD-S v1.6.0, corrected to them), in the DFT code (107 atoms): 104 s on 8 vCPUs (AMD EPYC).", "r²SCAN+rVV10 points that relax a cluster, with the search for lower states (first steps chosen on PET-MAD-S v1.6.0, corrected to them), in the DFT code, 2 runs (107 atoms): 383 to 427 s each on 32 vCPUs (AMD EPYC).", "r²SCAN+rVV10 points that relax a cluster, with the search for lower states (first steps chosen on PET-OMat-S v1.0.0, corrected to them), in the DFT code, 2 runs (107 atoms): 353 to 386 s each on 32 vCPUs (AMD EPYC).", "RPBE points that relax a cluster, with the search for lower states (first steps chosen on PET-MAD-S v1.6.0, corrected to them), in the DFT code, 2 runs (107 atoms): 390 to 424 s each on 32 vCPUs (Intel Xeon).", "PBEsol points that relax a cluster, with the search for lower states (first steps chosen on PET-MAD-S v1.6.0, corrected to them), in the DFT code, 2 runs (107 atoms): 236 to 317 s each on 32 vCPUs (AMD EPYC, Intel Xeon).", "r²SCAN+rVV10 single points of a cluster lifted off its slab, with the search for lower states, in the DFT code, 2 runs (3 atoms): 31 to 36 s each on 8 vCPUs (AMD EPYC)."]}